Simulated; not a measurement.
{"series": "Adsorption of iPrOH on fluorinated crystalline oxides", "what_changes": "the oxide", "about": "These values are gathered from the members' own records, and the series may have further members that aren't given here. A pair of members is compared in the methods that have both. The methods disagree on it if two put it in opposite orders, each by more than any stated margin, and it's otherwise too close to tell if one is within that margin. Signs are counted likewise. A percentage is null where the mean size is within the margin. Agreement between methods doesn't show that they're right.", "quantities": [{"quantity": "adsorption energy, in eV", "methods_and_checks": ["Plane-wave PAW DFT, with one adsorbate in a periodic slab's cell. A learned potential proposed the poses, r²SCAN+rVV10 relaxed the best, and the other functionals took its lowest structure, which they relaxed again on metals and left as it was elsewhere, so another form may be lower in them. Each value is for the lowest structure found in which the adsorbate stays whole, counted from the clean slab and the free adsorbate, and is negative for binding. A member that reacted in every start, or in effect in its lowest structure, is missing. Reactions weren't searched for and no barrier was calculated, so a member with no remark on a lower product may be only metastable too. Members can also differ in their cell, as each one's coverage shows, and unlike surfaces in their slab's thickness and in how fully they're ended."], "members": [{"member": "fluorinated α-Al₂O₃(0001), with 15.3 bridging F per nm²", "note": "0.7 per nm²; no bond to the surface; its class is unchecked against measurements", "r²SCAN+rVV10": -0.34, "rev-vdW-DF2": -0.27, "RPBE-D3": -0.28, "HSE06-D3": -0.35, "ωB97M-V": -0.36}, {"member": "α-cristobalite SiO₂(101) with 4.9 F per nm²", "note": "0.6 per nm²; hydrogen-bonded; its class is unchecked against measurements", "r²SCAN+rVV10": -0.54, "rev-vdW-DF2": -0.44, "RPBE-D3": -0.41, "HSE06-D3": -0.48, "ωB97M-V": -0.55}, {"member": "fluorinated anatase TiO₂(101), with 5.2 terminal F and 5.2 bridging F per nm²", "note": "0.9 per nm²; O bonded to the surface's Ti at 2.15 Å, hydrogen-bonded; its class is unchecked against measurements", "r²SCAN+rVV10": -0.73, "rev-vdW-DF2": -0.54, "RPBE-D3": -0.45, "HSE06-D3": -0.58, "ωB97M-V": -0.67}, {"member": "fluorinated wurtzite ZnO(10-10), with 11.9 F per nm²", "note": "0.7 per nm²; O bonded to the surface's Zn at 1.98 Å, hydrogen-bonded, with 1 Zn–O bond of the slab opened; counted from a metastable form of the clean slab; its class is unchecked against measurements", "r²SCAN+rVV10": -1.23, "rev-vdW-DF2": -1.12, "RPBE-D3": -1.06, "HSE06-D3": -1.15, "ωB97M-V": -1.22}, {"member": "fluorinated β-Ga₂O₃(010), with 2.9 terminal F and 8.7 bridging F per nm²", "note": "0.7 per nm²; O bonded to the surface's Ga at 1.89 Å, hydrogen-bonded, with 1 Ga–F bond of the slab opened; counted from a metastable form of the clean slab; its class is unchecked against measurements", "r²SCAN+rVV10": -2.03, "rev-vdW-DF2": -1.78, "RPBE-D3": -1.51, "HSE06-D3": -1.89, "ωB97M-V": -1.95}, {"member": "fluorinated monoclinic ZrO₂(-111), with 18.0 F per nm²", "note": "0.8 per nm²; O bonded to the surface's Zr at 2.24 Å, hydrogen-bonded, with 1 Zr–F bond of the slab opened; counted from a metastable form of the clean slab; its class is unchecked against measurements", "r²SCAN+rVV10": -1.46, "rev-vdW-DF2": -1.28, "RPBE-D3": -1.06, "HSE06-D3": -1.51, "ωB97M-V": -1.5}, {"member": "fluorinated bixbyite In₂O₃(111), with 3.4 bridging F per nm²", "note": "0.6 per nm²; O bonded to the surface's In at 2.24 Å, hydrogen-bonded; its class is unchecked against measurements", "r²SCAN+rVV10": -1.48, "rev-vdW-DF2": -1.27, "RPBE-D3": -1.13, "HSE06-D3": -1.45, "ωB97M-V": -1.46}, {"member": "fluorinated rutile SnO₂(110), with 4.7 terminal F and 4.7 bridging F per nm²", "note": "0.8 per nm²; O bonded to the surface's Sn at 2.21 Å, hydrogen-bonded; its class is unchecked against measurements", "r²SCAN+rVV10": -1.03, "rev-vdW-DF2": -0.8, "RPBE-D3": -0.54, "HSE06-D3": -0.88, "ωB97M-V": -1.02}, {"member": "fluorinated monoclinic HfO₂(-111), with 18.3 F per nm²", "note": "0.8 per nm²; O bonded to the surface's Hf at 2.21 Å, hydrogen-bonded, with 1 Hf–F bond of the slab opened; counted from a metastable form of the clean slab; its class is unchecked against measurements", "r²SCAN+rVV10": -1.54, "rev-vdW-DF2": -1.3, "RPBE-D3": -1.05, "HSE06-D3": -1.53, "ωB97M-V": -1.55}], "agreement": {"margin": 0.05, "all methods": {"on_each_member's_sign": {"agree": 9, "disagree": 0}, "on_each_pair's_order": {"agree": 30, "disagree": 2, "too_close_to_tell": 4}}, "rev-vdW-DF2 against r²SCAN+rVV10": {"on_each_member's_sign": {"agree": 9, "disagree": 0}, "on_each_pair's_order": {"agree": 33, "disagree": 0, "too_close_to_tell": 3}, "mean_difference": 0.176, "mean_absolute_difference_as_percent_of_the_mean_size": 15.2, "mean_absolute_difference_in_changes_between_members_as_percent_of_their_mean_size": 12.1}, "RPBE-D3 against r²SCAN+rVV10": {"on_each_member's_sign": {"agree": 9, "disagree": 0}, "on_each_pair's_order": {"agree": 30, "disagree": 1, "too_close_to_tell": 5}, "mean_difference": 0.321, "mean_absolute_difference_as_percent_of_the_mean_size": 27.8, "mean_absolute_difference_in_changes_between_members_as_percent_of_their_mean_size": 31.5}, "HSE06-D3 against r²SCAN+rVV10": {"on_each_member's_sign": {"agree": 9, "disagree": 0}, "on_each_pair's_order": {"agree": 34, "disagree": 0, "too_close_to_tell": 2}, "mean_difference": 0.0622, "mean_absolute_difference_as_percent_of_the_mean_size": 6.6, "mean_absolute_difference_in_changes_between_members_as_percent_of_their_mean_size": 13.6}, "ωB97M-V against r²SCAN+rVV10": {"on_each_member's_sign": {"agree": 9, "disagree": 0}, "on_each_pair's_order": {"agree": 34, "disagree": 0, "too_close_to_tell": 2}, "mean_difference": 0.0111, "mean_absolute_difference_as_percent_of_the_mean_size": 2.5, "mean_absolute_difference_in_changes_between_members_as_percent_of_their_mean_size": 6.8}}}]}